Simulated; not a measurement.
{"formula": "FrInTe", "space_group": "Cmcm", "property": "Bader charges", "method": {"name": "r²SCAN+rVV10, with Bader's analysis of the density", "program": "our DFT code", "known_error": "In our tests on over 100 crystals, our DFT code's and VASP's mean charges of an element differed by 0.01 e in the median, and by about 0.3 e at most, in perchlorates, where our DFT code's match a calculation with all the electrons."}, "notes": ["A Bader charge is not an oxidation state: in a salt it's usually smaller, and in an alloy it also counts how the atoms share the space.", "Our own script averages the atoms' charges, and gives any maximum of the density on a bond between two like atoms of a non-metal or metalloid to those atoms.", "Electrons between the atoms, as in an electride, count as an atom's unless the density has a maximum there.", "The values leave out spin–orbit coupling.", "The remaining notes are on the crystal's structure and ground state.", "Nearly all the compounds of Fr from which the hull is built are copies of like elements' compounds, so a missing competing phase is likelier than usual."], "caution": "The crystal's structure or ground state is in some doubt; see the notes after the results.", "values": {"mean_charges_e": {"Fr": 0.73, "In": 0.32, "Te": -1.05}, "mean_basin_volumes_Å3": {"Fr": 45.0, "In": 31.8, "Te": 51.1}}, "structure": {"cell": {"a": 4.568, "b": 20.07, "c": 5.581}, "sites": [["Fr", "4c", 0, 0.1797, 0.25], ["In", "4c", 0, 0.9754, 0.25], ["Te", "4c", 0, 0.3805, 0.25]], "relaxed_in": "r²SCAN+rVV10", "starting_structure": "a guess, made by putting other elements into another crystal's structure, with its cell estimated from like compounds, by learned potentials and a fit to DFT's volumes"}, "ground_state": {"method": "r²SCAN+rVV10", "program": "our DFT code", "energy_above_hull_meV_per_atom": 47, "magnetic_order": "none"}, "notes_on_the_results": {"notes": ["The remaining notes are on the crystal's structure and ground state.", "The ground state's bands, in r²SCAN+rVV10, touch or overlap only slightly, and that functional can close a real gap."]}, "run_times": {"this_property": ["Our DFT code, r²SCAN+rVV10 single point with Bader charges (6 atoms, 384 k-points): 76 s on 4 vCPUs (Intel Xeon)."]}}